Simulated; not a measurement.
{"formula": "Ga2GeO4F2", "space_group": "Pnma", "property": "phonon spectrum", "method": {"name": "harmonic phonons by finite displacements in r²SCAN", "program": "The DFT code for the forces and phonopy 4.13 for the interpolation, with our own scripts for the force constants and sums", "known_error": "In our tests of r²SCAN on insulators without moments, the highest optical frequency at Γ, without any longitudinal shift, was typically 1.3% from the measured one (91 crystals) and the entropy at 298 K 1.2% (62), with nine in ten within about 6 and 4%, but one soft polar mode was 30% too low."}, "notes": ["The force constants are from frozen waves at 8 distinct wavevectors, on a superlattice that is at least 9 Å across.", "The LO–TO splitting is from Born charges and ε∞ found by perturbation theory with r²SCAN.", "The optical frequencies at Γ are without the shift of the longitudinal modes.", "On a superlattice under 10 Å across the displacements may be off by 5% or more, since it has few of the long waves on which they rest.", "The sums over the modes are given whether or not the crystal survives to each temperature, and leave out anharmonicity and thermal expansion.", "An instability between the calculated wavevectors could be missed, as could a weak one to a uniform strain.", "The Debye temperature is that of a Debye spectrum with the same mean frequency, and can lie far from the usual one, which rests on the sound waves.", "The dispersion's lines are in the reciprocal axes of the conventional cell, and run from Γ up to the wave that doubles the primitive cell. A point with * is interpolated, which is least sure for the lowest branches, and can make a real mode imaginary. At ζ = 0 the longitudinal modes have their shift for that direction. On a superlattice under 10 Å across, a low mode with * can be off by half or more, as one was in our test of HfVGe. Only the lowest and the highest modes are listed, and … stands for the rest.", "Wavevectors q are in the reciprocal axes of the conventional cell.", "The remaining notes are on the crystal's structure and ground state.", "The gap in r²SCAN is typically 20 to 30% too narrow, by our tests."], "values": {"has_imaginary_modes": false, "highest_frequency_cm-1": 857, "optical_frequencies_at_gamma_cm-1": [110, 112, 116, 120, 121, 124, 138, 139, 143, 159, 162, 166, 168, 177, 180, 180, 182, 183, 186, 187, 189, 195, 197, 210, 213, 219, 223, 223, 227, 233, 242, 249, 252, 257, 259, 273, 276, 277, 278, 280, 290, 295, 299, 305, 323, 325, 330, 331, 334, 336, 340, 344, 353, 355, 356, 359, 361, 371, 374, 375, 378, 381, 392, 400, 408, 415, 430, 438, 443, 481, 484, 492, 493, 499, 504, 516, 519, 523, 523, 531, 532, 555, 582, 588, 589, 594, 595, 604, 605, 695, 695, 701, 701, 702, 755, 772, 794, 794, 818, 822, 828, 829, 831, 841, 846], "highest_longitudinal_frequency_at_gamma_cm-1": 856, "frequencies_at_zone_boundary_cm-1": {"q = (1/2, 0, 0)": [63, 63, 69, 69, 118, 118, 122, 122, 129, 129, 136, 136, 149, 149, 160, 160, 168, 168, 176, 176, 184, 184, 197, 197, 203, 203, 216, 216, 224, 224, 238, 238, 241, 241, 260, 260, 260, 260, 261, 261, 275, 275, 288, 288, 300, 300, 317, 317, 321, 321, 334, 334, 345, 345, 346, 346, 359, 359, 364, 364, 370, 370, 374, 374, 400, 400, 407, 407, 410, 410, 452, 452, 473, 473, 492, 492, 508, 508, 521, 521, 523, 523, 549, 549, 572, 572, 595, 595, 596, 596, 600, 600, 699, 699, 702, 702, 758, 758, 798, 798, 817, 817, 823, 823, 828, 828, 845, 845], "q = (0, 1/2, 0)": [67, 67, 75, 75, 111, 111, 117, 117, 127, 127, 149, 149, 155, 155, 171, 171, 174, 174, 177, 177, 192, 192, 192, 192, 200, 200, 215, 215, 220, 220, 220, 220, 248, 248, 257, 257, 259, 259, 265, 265, 272, 272, 283, 283, 294, 294, 305, 305, 322, 322, 339, 339, 339, 339, 346, 346, 362, 362, 372, 372, 378, 378, 380, 380, 386, 386, 405, 405, 425, 425, 454, 454, 474, 474, 480, 480, 499, 499, 530, 530, 531, 531, 546, 546, 579, 579, 589, 589, 596, 596, 605, 605, 695, 695, 702, 702, 780, 780, 780, 780, 812, 812, 815, 815, 838, 838, 843, 843], "q = (1/2, 1/2, 0)": [85, 85, 85, 85, 108, 108, 108, 108, 142, 142, 142, 142, 155, 155, 155, 155, 172, 172, 172, 172, 196, 196, 196, 196, 207, 207, 207, 207, 224, 224, 224, 224, 250, 250, 250, 250, 260, 260, 260, 260, 284, 284, 284, 284, 297, 297, 297, 297, 332, 332, 332, 332, 340, 340, 340, 340, 365, 365, 365, 365, 379, 379, 379, 379, 399, 399, 399, 399, 434, 434, 434, 434, 476, 476, 476, 476, 522, 522, 522, 522, 541, 541, 541, 541, 580, 580, 580, 580, 600, 600, 600, 600, 700, 700, 700, 700, 784, 784, 784, 784, 811, 811, 811, 811, 840, 840, 840, 840], "q = (1/2, 0, 1/2)": [103, 103, 103, 103, 128, 128, 130, 130, 133, 133, 152, 152, 154, 154, 168, 168, 179, 179, 183, 183, 185, 185, 195, 195, 202, 202, 204, 204, 217, 217, 228, 228, 247, 247, 255, 255, 257, 257, 258, 258, 276, 276, 285, 285, 303, 303, 312, 312, 317, 317, 318, 318, 321, 321, 338, 338, 348, 348, 363, 363, 376, 376, 378, 378, 412, 412, 429, 429, 446, 446, 456, 456, 488, 488, 490, 490, 505, 505, 509, 509, 527, 527, 544, 544, 560, 560, 580, 580, 585, 585, 607, 607, 696, 696, 697, 697, 716, 716, 767, 767, 820, 820, 838, 838, 840, 840, 857, 857], "q = (1/2, 1/2, 1/2)": [105, 105, 105, 105, 128, 128, 128, 128, 146, 146, 146, 146, 157, 157, 157, 157, 183, 183, 183, 183, 200, 200, 200, 200, 206, 206, 206, 206, 224, 224, 224, 224, 241, 241, 241, 241, 266, 266, 266, 266, 270, 270, 270, 270, 295, 295, 295, 295, 316, 316, 316, 316, 336, 336, 336, 336, 359, 359, 359, 359, 375, 375, 375, 375, 430, 430, 430, 430, 453, 453, 453, 453, 469, 469, 469, 469, 523, 523, 523, 523, 536, 536, 536, 536, 565, 565, 565, 565, 599, 599, 599, 599, 697, 697, 697, 697, 737, 737, 737, 737, 835, 835, 835, 835, 846, 846, 846, 846], "q = (0, 0, 1/2)": [111, 111, 120, 120, 121, 121, 133, 133, 141, 141, 142, 142, 146, 146, 164, 164, 174, 174, 178, 178, 186, 186, 197, 197, 200, 200, 212, 212, 219, 219, 227, 227, 246, 246, 246, 246, 254, 254, 264, 264, 269, 269, 293, 293, 308, 308, 308, 308, 311, 311, 323, 323, 327, 327, 349, 349, 349, 349, 362, 362, 363, 363, 375, 375, 416, 416, 431, 431, 449, 449, 456, 456, 479, 479, 485, 485, 501, 501, 522, 522, 524, 524, 545, 545, 559, 559, 577, 577, 591, 591, 608, 608, 694, 694, 696, 696, 709, 709, 781, 781, 820, 820, 832, 832, 842, 842, 856, 856], "q = (0, 1/2, 1/2)": [111, 111, 121, 121, 124, 124, 132, 132, 137, 137, 146, 146, 155, 155, 167, 167, 174, 174, 187, 187, 193, 193, 198, 198, 200, 200, 204, 204, 219, 219, 223, 223, 240, 240, 247, 247, 260, 260, 263, 263, 271, 271, 288, 288, 299, 299, 302, 302, 309, 309, 312, 312, 332, 332, 342, 342, 352, 352, 366, 366, 375, 375, 377, 377, 428, 428, 432, 432, 438, 438, 448, 448, 479, 479, 486, 486, 509, 509, 523, 523, 526, 526, 547, 547, 557, 557, 578, 578, 594, 594, 604, 604, 694, 694, 698, 698, 713, 713, 765, 765, 829, 829, 839, 839, 840, 840, 850, 850]}, "dispersion_cm-1": {"(ζ, 0, 0)": {"ζ = 0": [0, 0, 0, 110, 112, 116, 120, 121, 124, 138, 139, 143, 159, 162, 166, 168, 177, "…", 828, 829, 832, 841, 846], "ζ = 1/4*": [32, 35, 61, 92, 98, 119, 121, 124, 132, 133, 140, 148, 154, 158, 165, "…", 826, 828, 831, 842, 846], "ζ = 1/2": [63, 63, 69, 69, 118, 118, 122, 122, 129, 129, 136, 136, 149, 149, 160, 160, 168, 168, 176, 176, 184, 184, 197, 197, 203, 203, 216, 216, 224, 224, "…", 798, 798, 817, 817, 823, 823, 828, 828, 845, 845]}, "(0, ζ, 0)": {"ζ = 0": [0, 0, 0, 110, 112, 117, 120, 121, 124, 138, 139, 143, 159, 162, 166, 168, 177, "…", 828, 829, 831, 841, 846], "ζ = 1/4*": [34, 38, 60, 98, 104, 112, 120, 122, 125, 137, 143, 148, 159, 164, 165, "…", 823, 835, 836, 840, 846], "ζ = 1/2": [67, 67, 75, 75, 111, 111, 117, 117, 127, 127, 149, 149, 155, 155, 171, 171, 174, 174, 177, 177, 192, 192, 192, 192, 200, 200, 215, 215, 220, 220, "…", 780, 780, 812, 812, 815, 815, 838, 838, 843, 843]}, "(0, 0, ζ)": {"ζ = 0": [0, 0, 0, 110, 112, 116, 120, 121, 124, 138, 139, 147, 159, 162, 166, 168, 178, "…", 828, 831, 841, 846, 856], "ζ = 1/4*": [66, 67, 97, 115, 119, 122, 125, 126, 127, 136, 146, 153, 155, 158, 161, "…", 829, 840, 842, 851, 854], "ζ = 1/2": [111, 111, 120, 120, 121, 121, 133, 133, 141, 141, 142, 142, 146, 146, 164, 164, 174, 174, 178, 178, 186, 186, 197, 197, 200, 200, 212, 212, 219, 219, "…", 781, 781, 820, 820, 832, 832, 842, 842, 856, 856]}}, "density_of_states": {"bin_width_cm-1": 50, "percent_of_modes": [0, 2, 8, 12, 9, 10, 10, 8, 6, 5, 7, 6, 2, 3, 3, 2, 7, 1]}, "mean_frequency_cm-1": 388, "mean_frequency_by_element_cm-1": {"Ga": 249, "Ge": 308, "O": 510, "F": 325}, "debye_temperature_of_the_mean_frequency_K": 745, "widest_gap_cm-1": 82, "branch_groups": [{"branches": 92, "range_cm-1": [0, 611], "kinetic_energy_percent": {"O": 37, "F": 26, "Ga": 26, "Ge": 12}}, {"branches": 16, "range_cm-1": [693, 857], "kinetic_energy_percent": {"O": 89}}], "zero_point_energy_meV_per_atom": 72.2, "vibrational_free_energy_meV_per_atom": {"50 K": 72, "100 K": 71, "200 K": 64, "298 K": 49, "600 K": -30, "1000 K": -189}, "vibrational_entropy_J_per_K_mol_atoms": {"50 K": 0.7, "100 K": 3.5, "200 K": 10.8, "298 K": 17.3, "600 K": 32.0, "1000 K": 44.0}, "isochoric_heat_capacity_J_per_K_mol_atoms": {"50 K": 1.9, "100 K": 6.8, "200 K": 14.3, "298 K": 18.4, "600 K": 22.8, "1000 K": 24.1}, "isochoric_specific_heat_at_298_K_J_per_g_K": 0.528, "mean_on_site_force_constant_N_per_m": {"Ga": 318, "Ge": 567, "O": 288, "F": 147}, "rms_displacement_along_one_axis_at_298_K_Å": {"Ga": 0.063, "Ge": 0.056, "O": 0.072, "F": 0.093}, "rms_displacement_along_one_axis_at_0_K_Å": {"Ga": 0.036, "Ge": 0.033, "O": 0.052, "F": 0.06}, "rms_displacement_by_axis_at_298_K_Å": {"Ga": {"a": 0.063, "b": 0.06, "c": 0.066}, "Ge": {"a": 0.056, "b": 0.057, "c": 0.056}, "O": {"a": 0.072, "b": 0.068, "c": 0.076}, "F": {"a": 0.097, "b": 0.091, "c": 0.091}}}, "structure": {"cell": {"a": 9.227, "b": 8.778, "c": 4.855}, "sites": [["Ga", "8d", 0.1292, 0.0833, 0.0976], ["Ge", "4c", 0.4383, 0.25, 0.898], ["O", "4c", 0.0289, 0.25, 0.2835], ["O", "4c", 0.2493, 0.25, 0.9553], ["O", "8d", 0.0084, 0.5866, 0.2131], ["F", "8d", 0.25, 0.5611, 0.9136]], "relaxed_in": "r²SCAN", "starting_structure": "a guess, made by putting other elements into another crystal's structure, and relaxing or resizing it with learned potentials"}, "ground_state": {"method": "r²SCAN", "program": "dft", "energy_above_hull_meV_per_atom": 0, "magnetic_order": "none"}, "notes_on_the_results": {"notes": ["The zone's boundary is listed only where a wave doubles the cell. The softest mode there has 47% of its kinetic energy on Ga, 22% on Ge, 19% on O and 11% on F, and moves the atoms mostly along b."]}, "run_times": {"this_property": ["r²SCAN single point (36 atoms, 32 k-points): 29 s on 4 vCPUs (AMD EPYC).", "r²SCAN single point, 132 runs: from 9 s (36 atoms, 32 k-points) to 32 s (72 atoms, 16 k-points) on 16 vCPUs (AMD EPYC), summing to 48 min.", "r²SCAN DFPT permittivity and Born charges with their ground state (36 atoms, 24 k-points, further k-points of its own for the field's response): 31 s on 16 vCPUs (AMD EPYC).", "phonopy, phonon spectrum and thermal properties from given force constants (36 atoms): 7 s on 4 vCPUs (AMD EPYC).", "phonopy, phonon density of states from given force constants (36 atoms): 3 s on 4 vCPUs (AMD EPYC).", "phonopy, phonon dispersion from given force constants (36 atoms): 1 s on 4 vCPUs (AMD EPYC).", "Together these used 13 vCPU-hours."]}}